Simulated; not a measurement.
{"series": "The size of Ru on a site of In in crystals with a gap, at the charge 0", "what_changes": "the host", "about": "These values are gathered from the members' own records, and the series may have further members that aren't given here. A pair of members is compared in the methods that have both. The methods disagree on it if two put it in opposite orders, each by more than any stated margin, and it's otherwise too close to tell if one is within that margin. Signs are counted likewise. A percentage is null where the mean size is within the margin. Agreement between methods doesn't show that they're right.", "quantities": [{"quantity": "the relaxation volume, in Å³", "methods_and_checks": ["Plane-wave PAW DFT, from supercells' stresses, with each method on its own lattice. Against measurements, and as a share of their mean size, HSE06 missed the volumes of 12 dopants in Si, Ge, GaAs and diamond by 20% on average, the pressure shifts of 16 levels in Si, Ge, GaAs and InP by 19%, and the traceless dipoles of 6 defects in Si and diamond by 26%, with every clear sign right. Most of those levels' shifts are largely the band's own. No other host was checked, and so no oxide or nitride."], "members": [{"member": "bixbyite In2O3", "HSE06": -5.6, "DD-r²SCAN": -5.0, "r²SCAN": -5.1}, {"member": "zinc-blende InP", "HSE06": -17.4, "DD-r²SCAN": -17.0, "r²SCAN": -17.1}], "agreement": {"margin": 0.7, "all methods": {"on_each_member's_sign": {"agree": 2, "disagree": 0}, "on_each_pair's_order": {"agree": 1, "disagree": 0}}, "DD-r²SCAN against HSE06": {"on_each_member's_sign": {"agree": 2, "disagree": 0}, "on_each_pair's_order": {"agree": 1, "disagree": 0}, "mean_difference": 0.5, "mean_absolute_difference_as_percent_of_the_mean_size": 4.3, "mean_absolute_difference_in_changes_between_members_as_percent_of_their_mean_size": 1.7}, "r²SCAN against HSE06": {"on_each_member's_sign": {"agree": 2, "disagree": 0}, "on_each_pair's_order": {"agree": 1, "disagree": 0}, "mean_difference": 0.4, "mean_absolute_difference_as_percent_of_the_mean_size": 3.5, "mean_absolute_difference_in_changes_between_members_as_percent_of_their_mean_size": 1.7}}}]}